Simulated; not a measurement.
{"material": "amorphous Si₈₈Sr₁₂ oxide", "family": "silicate, aluminate and oxynitride glasses", "design": {"Al": 0, "Mg": 0, "Sr": 12, "La": 0, "Y": 0, "Sc": 0, "Ta": 0, "Ti": 0, "nitrogen": 0}, "nominal_atomic_percent": {"Si": 30.56, "Sr": 4.17, "O": 65.28}, "method": "One small cell of this glass, which a learned potential quenched from the melt. r²SCAN in the DFT code relaxed the atoms without spin, in a cell whose volume the potential had set, and HSE06 was run on the result. A gap lies between a cell's highest filled and lowest empty levels at Γ, so tail and defect states count. The formation energy is from the elements' crystals and O₂ and N₂ molecules, with no correction. The quench is many orders of magnitude faster than any real melt's, and the glass has no hydrogen or pores, so a deposited film may be denser or lighter. This composition may crystallise or unmix when it is really melted.", "check_against_measurements": "None of these values has been checked against measurements.", "atoms_in_the_cell": {"O": 53, "Si": 25, "Sr": 3}, "shows_crystalline_order": false, "formation_energy_ev_per_atom": -2.982, "r2scan_gap_ev": 4.747, "hse06_gap_ev": 5.801, "relaxation": {"converged": true, "steps": 8, "energy_change_ev": -0.095, "largest_force_left_ev_per_angstrom": 0.031}, "structure_from_the_learned_potential": {"cubic_cell_side_angstrom": 10.713, "positions_angstrom": {"O": [[9.082, 8.782, 5.531], [3.807, 3.309, 5.799], [10.604, 6.582, 5.124], [7.914, 6.228, 5.492], [6.708, 10.018, 3.61], [10.637, 4.047, 5.164], [9.384, 6.848, 7.411], [1.426, 2.098, 10.03], [4.62, 8.742, 2.42], [6.35, 0.374, 8.42], [2.379, 10.557, 3.993], [5.43, 8.732, 9.009], [3.815, 1.998, 3.227], [1.665, 10.363, 0.12], [6.964, 4.836, 0.192], [5.182, 6.629, 0.887], [7.51, 7.342, 10.554], [9.275, 8.788, 9.308], [2.209, 9.068, 6.212], [5.163, 5.564, 5.783], [3.562, 7.333, 7.765], [7.912, 2.615, 1.28], [9.12, 8.935, 1.333], [0.923, 7.84, 8.236], [7.149, 9.928, 10.566], [4.485, 4.519, 3.623], [6.391, 2.517, 9.867], [10.224, 2.0, 8.042], [6.133, 7.614, 6.855], [6.035, 7.466, 4.156], [9.959, 3.976, 0.439], [3.286, 8.348, 0.21], [3.429, 0.729, 6.238], [0.928, 5.287, 3.034], [4.642, 2.297, 7.988], [0.508, 4.248, 8.863], [1.743, 1.393, 1.89], [9.606, 1.469, 5.029], [10.028, 6.309, 9.793], [5.387, 3.166, 1.497], [4.465, 10.66, 10.377], [1.36, 5.539, 0.406], [10.153, 1.297, 0.797], [2.889, 4.011, 1.718], [2.391, 5.402, 5.19], [1.397, 2.225, 4.302], [9.969, 2.923, 2.863], [2.76, 9.661, 8.656], [5.646, 6.167, 9.041], [7.318, 2.507, 7.331], [2.938, 6.682, 2.184], [2.075, 2.583, 7.564], [4.498, 9.376, 4.974]], "Si": [[3.919, 4.746, 5.125], [4.174, 3.407, 2.498], [9.247, 7.226, 5.804], [3.475, 2.202, 6.897], [5.848, 10.135, 9.643], [6.189, 2.026, 8.341], [0.834, 5.351, 4.647], [6.336, 6.265, 10.534], [1.044, 1.082, 0.496], [2.041, 5.385, 1.855], [3.14, 10.112, 5.371], [2.343, 8.431, 7.702], [0.856, 2.636, 8.599], [5.156, 7.427, 8.131], [3.062, 9.789, 10.235], [10.522, 2.578, 4.353], [6.649, 3.289, 0.524], [0.12, 5.006, 10.265], [10.115, 7.513, 8.714], [2.349, 1.332, 3.359], [8.311, 8.753, 0.006], [6.317, 6.696, 5.528], [5.53, 8.99, 3.765], [4.032, 7.617, 1.45], [9.505, 2.713, 1.347]], "Sr": [[8.97, 10.064, 3.38], [9.047, 4.116, 7.184], [8.766, 0.353, 7.058]]}}, "structure_relaxed_by_dft": {"cubic_cell_side_angstrom": 10.713, "positions_angstrom": {"O": [[9.048, 8.772, 5.549], [3.824, 3.353, 5.859], [10.587, 6.601, 5.1], [7.894, 6.23, 5.517], [6.678, 10.065, 3.578], [10.628, 4.066, 5.142], [9.412, 6.818, 7.41], [1.456, 2.09, 10.011], [4.627, 8.741, 2.407], [6.298, 0.348, 8.441], [2.388, 10.567, 3.975], [5.399, 8.696, 9.06], [3.827, 2.004, 3.238], [1.669, 10.347, 0.135], [6.967, 4.821, 0.133], [5.198, 6.629, 0.872], [7.524, 7.321, 10.517], [9.287, 8.768, 9.281], [2.198, 9.12, 6.217], [5.133, 5.628, 5.795], [3.56, 7.361, 7.727], [7.939, 2.622, 1.247], [9.157, 8.911, 1.299], [0.932, 7.87, 8.213], [7.166, 9.9, 10.564], [4.465, 4.537, 3.654], [6.337, 2.476, 9.91], [10.176, 2.012, 8.095], [6.136, 7.65, 6.863], [6.083, 7.515, 4.16], [10.011, 3.981, 0.431], [3.259, 8.31, 0.213], [3.467, 0.754, 6.197], [0.938, 5.289, 3.019], [4.577, 2.276, 8.056], [0.538, 4.245, 8.854], [1.738, 1.409, 1.891], [9.595, 1.524, 5.074], [10.082, 6.321, 9.803], [5.435, 3.214, 1.564], [4.466, 10.618, 10.432], [1.418, 5.54, 0.394], [10.171, 1.299, 0.757], [2.904, 3.998, 1.732], [2.372, 5.414, 5.194], [1.396, 2.227, 4.301], [9.983, 2.875, 2.851], [2.78, 9.671, 8.671], [5.631, 6.153, 9.014], [7.252, 2.487, 7.376], [2.975, 6.662, 2.208], [2.006, 2.517, 7.504], [4.496, 9.369, 4.97]], "Si": [[3.905, 4.776, 5.15], [4.188, 3.418, 2.529], [9.231, 7.226, 5.816], [3.458, 2.201, 6.908], [5.838, 10.104, 9.678], [6.131, 1.992, 8.381], [0.823, 5.371, 4.633], [6.331, 6.263, 10.498], [1.061, 1.081, 0.488], [2.069, 5.379, 1.856], [3.149, 10.128, 5.352], [2.352, 8.464, 7.694], [0.838, 2.622, 8.601], [5.144, 7.427, 8.125], [3.065, 9.764, 10.259], [10.525, 2.586, 4.36], [6.653, 3.289, 0.53], [0.176, 5.006, 10.254], [10.138, 7.502, 8.701], [2.358, 1.348, 3.355], [8.332, 8.732, 10.703], [6.31, 6.737, 5.532], [5.534, 9.016, 3.748], [4.045, 7.605, 1.444], [9.538, 2.711, 1.318]], "Sr": [[8.942, 10.04, 3.333], [8.99, 4.051, 7.165], [8.729, 0.334, 7.032]]}}, "run_times": ["a learned potential's quench at 7 K/ps in LAMMPS, 4 melts to a run, 4 runs (400 to 401 atoms): 3,763 to 4,285 s each on 4 vCPUs (AMD EPYC).", "a learned potential's quench of 6 small cells in LAMMPS (81 atoms): 284 s on 4 vCPUs (AMD EPYC).", "r²SCAN relaxation, 6 runs (80 to 81 atoms): 32 to 83 s each on 16 vCPUs (AMD EPYC, Intel Xeon).", "r²SCAN single point, 6 runs (80 to 81 atoms): 6 to 15 s each on 16 vCPUs (AMD EPYC, Intel Xeon).", "HSE06 single point, 6 runs (80 to 81 atoms): 13 to 32 s each on 16 vCPUs (AMD EPYC, Intel Xeon)."]}